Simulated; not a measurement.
{"property": "how strain changes a point defect's energies", "host": "monoclinic HfO2", "formula": "HfO2", "defect": "Be on a site of Hf", "symbol": "Be_Hf", "method": "Plane-wave PAW DFT, in a supercell of 144 sites with one k-point away from Γ, Gaussian smearing of 0.01 eV and no symmetry, at 0 K and without vibrations, dispersion or spin–orbit coupling. Each charge starts from its own lowest site, structure and spin, which a search of many sites, rebonded shapes and random moves had found in r²SCAN and HSE06, without strain. HSE06 relaxed the atoms to 0.005 eV/Å without strain, and to 0.01 at each strain of the series. DD-r²SCAN and r²SCAN each moved the atoms again, without strain. Each method has its own lattice and elastic constants, and its cutoff's middle is 510 eV in HSE06, 570 eV in DD-r²SCAN and 570 eV in r²SCAN. DD-r²SCAN is a dielectric-dependent global hybrid on r²SCAN, whose 22.0% of exact exchange is the inverse of r²SCAN's optical permittivity. Each relaxed cell was searched for lower electronic states. A strained one starts from the unstrained structure and magnetic order, so another form may come lower under strain. Dipoles come from the stress less the perfect supercell's, averaged over the defect's own symmetry. Charged formation energies have Kumagai and Oba's correction, with r²SCAN's static permittivity and its slope in the strain. Their dipoles take the band edge's own slope, in place of the program's estimated offset.", "known_error": "Against measurements, and as a share of their mean size, HSE06 missed the volumes of 12 dopants in Si, Ge, GaAs and diamond by 20% on average, the pressure shifts of 16 levels in Si, Ge, GaAs and InP by 19%, and the traceless dipoles of 6 defects in Si and diamond by 26%, with every clear sign right. Most of those levels' shifts are largely the band's own. No other host was checked, and so no oxide or nitride.", "definitions": "Strain and stress are positive in tension. The conventional cell's a lies along x and its b in the plane of x and y, and tensors are listed as xx, yy, zz, yz, xz and xy. The elastic dipole is minus the formation energy's slope in the strain, with the atoms' chemical potentials fixed. The relaxation volume is that energy's slope in the pressure, where 1 Å³ is 6.24 meV/GPa. It's the crystal's change of volume at a fixed number of sites. An atom's listed neighbours are only its nearest, and may leave out bonds that are over about a tenth longer. A charged defect's values depend on where its electrons go, and have the Fermi level tied to the valence band's top unless they name the conduction band. Where a strain splits either edge, dipoles and slopes take its mean, while the series takes the highest valence state and the lowest conduction one. Under biaxial strain the crystal is a film on the named plane with a free face, and under uniaxial stress a bar along the named direction with free sides, both by linear elasticity. The values hold only for the printed form and its copies under the host's symmetry. Any form on an unlike site or along an unlike bond wasn't strained, though it can lie close in energy and have slopes of the other sign.", "notes": ["By the search it can also take the charge 0, at which it wasn't strained."], "host_crystal": {"space_group": "P2_1/c", "a_b_c_Å": {"HSE06": [5.127, 5.174, 5.302], "DD-r²SCAN": [5.102, 5.164, 5.274], "r²SCAN": [5.113, 5.182, 5.295]}, "β_in_HSE06_degrees": 99.6, "volume_per_atom_Å3": {"HSE06": 11.56, "DD-r²SCAN": 11.42, "r²SCAN": 11.53}, "bulk_modulus_GPa": {"HSE06": 209, "DD-r²SCAN": 202, "r²SCAN": 195}, "elastic_constants_in_HSE06_GPa": {"C11": 358, "C12": 180, "C13": 107, "C15": 45, "C22": 421, "C23": 174, "C25": -9, "C33": 305, "C35": 2, "C44": 97, "C46": -11, "C55": 101, "C66": 141}, "band_gap_eV": {"HSE06": 5.72, "DD-r²SCAN": 6.59, "r²SCAN": 4.59}, "gap_under_pressure_meV_per_GPa": {"HSE06": 0.4, "DD-r²SCAN": 7.8, "r²SCAN": 5.4}, "dipole_to_add_per_unit_charge_for_the_conduction_band_in_HSE06_eV": [0.9, 1.7, -2.1, 0.0, -2.7, 0.0]}, "states": [{"charge": -2, "net_spin_μB": 0, "structure_in_HSE06": {"point_group_within_0.1_Å": "1", "in_words": "One Be lies between the sites, with 3 O at 1.53 to 1.57 Å. A site of Hf, which in the perfect crystal has 7 neighbours at a mean 2.15 Å, is empty, with 3 O at 2.05 to 2.08 Å and 4 O at 2.31 to 2.46 Å from its middle.", "nearest_atoms_Å": ["Be 0.48 -0.17 0.12", "O 0.73 -1.31 -0.85", "O 1.33 1.13 0.13", "O 0.34 -0.56 1.64", "O -1.21 1.73 -1.67", "O -2.21 -1.05 0.99", "O -1.70 1.83 1.14", "O -1.73 -0.99 -1.90"]}, "Bader_charges_and_volumes_in_HSE06": "Be +1.75 e and 1.7 Å³; the perfect host's Hf +2.77 e and 9.8 Å³; the perfect host's O -1.39 e and 12.5 Å³", "elastic_dipole_eV": {"HSE06": [11.0, -1.4, 1.8, 1.0, -0.1, -1.2], "DD-r²SCAN": [12.1, -2.3, 4.8, 1.0, -0.6, -1.0], "r²SCAN": [11.2, -2.2, 3.8, 1.0, -0.3, -1.0]}, "relaxation_volume_Å3": {"HSE06": 3.9, "DD-r²SCAN": 6.1, "r²SCAN": 5.4}, "relaxation_volume_with_the_Fermi_level_at_the_conduction_band_Å3": {"HSE06": 3.8, "DD-r²SCAN": 3.6, "r²SCAN": 3.6}, "slopes_of_the_formation_energy": {"meV_per_%_of_biaxial_strain": {"(0 0 1)": {"HSE06": -79, "DD-r²SCAN": -54, "r²SCAN": -55}}, "meV_per_%_of_strain_under_uniaxial_stress": {"[1 0 0]": {"HSE06": -113, "DD-r²SCAN": -130, "r²SCAN": -119}}}}], "agreement_of_the_methods": "Each of the defect's volumes and slopes has 3 methods. Of the 4 that aren't close to zero, they agree on every sign, and their range is a median 22% of the largest size.", "series_in_HSE06": {"hydrostatic_pressure": {"volume_change_%": [-1.5, 0.0, 1.5], "pressure_GPa": [3.05, 0.0, -3.16], "band_gap_eV": [5.732, 5.718, 5.723], "charge_-2": {"change_in_formation_energy_meV": [95, 0, -63], "mean_distance_from_Be_to_its_3_nearest_O_Å": [1.548, 1.549, 1.552]}}, "biaxial_strain_on_(0 0 1)": {"strain_%": [-2.0, -1.0, 0.0, 1.0, 2.0], "stress_GPa": [-8.91, -4.41, 0.0, 4.24, 8.28], "volume_change_per_unit_strain": 1.08, "band_gap_eV": [5.882, 5.782, 5.718, 5.67, 5.63], "rise_of_the_valence_top_beyond_its_mean_slope_meV": [-37, -8, 0, -7, -28], "charge_-2": {"change_in_formation_energy_meV": [156, 76, 0, -82, -172], "mean_distance_from_Be_to_its_3_nearest_O_Å": [1.547, 1.548, 1.549, 1.551, 1.552]}}, "uniaxial_stress_along_[1 0 0]": {"strain_%": [-1.0, 0.0, 1.0], "stress_GPa": [-2.48, 0.0, 2.59], "volume_change_per_unit_strain": 0.49, "band_gap_eV": [5.737, 5.718, 5.7], "charge_-2": {"change_in_formation_energy_meV": [113, 0, -113], "mean_distance_from_Be_to_its_3_nearest_O_Å": [1.551, 1.549, 1.548]}}}, "run_times": ["HSE06 relaxation and search for lower states of the perfect supercell, in the DFT code (144 atoms): 42 s on one H200.", "HSE06 relaxation and search for lower states, in the DFT code (144 atoms): 38 s on one H200.", "HSE06 relaxations and searches for lower states under strain of the perfect supercell, in the DFT code, 2 runs (144 atoms): 76 to 92 s each on one H200.", "HSE06 relaxations and searches for lower states under strain of the perfect supercell, in the DFT code (144 atoms): 138 s on one H100.", "HSE06 relaxations and searches for lower states under strain, in the DFT code (144 atoms): 250 s on one H200.", "DD-r²SCAN relaxation and search for lower states of the perfect supercell, in the DFT code (144 atoms): 56 s on one H200.", "DD-r²SCAN relaxation and search for lower states, in the DFT code (144 atoms): 66 s on one H200.", "r²SCAN relaxation and search for lower states of the perfect supercell, in the DFT code (144 atoms): 178 s on 16 vCPUs (AMD EPYC).", "r²SCAN relaxation and search for lower states, in the DFT code (144 atoms): 238 s on 16 vCPUs (Intel Xeon)."]}